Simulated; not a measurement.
{"series": "O replaced by 2 X (6.8 per nm², or 12 for each (1×1) cell of the unreconstructed face), on bare bixbyite In₂O₃(111)", "what_changes": "the halogen X", "about": "These values are gathered from the members' own records, and the series may have further members that aren't given here. A pair of members is compared in the methods that have both. The methods disagree on it if two put it in opposite orders, each by more than any stated margin, and it's otherwise too close to tell if one is within that margin. Signs are counted likewise. A percentage is null where the mean size is within the margin. Agreement between methods doesn't show that they're right.", "quantities": [{"quantity": "the mean energy of O(surface) + 2 HX(g) → 2 X(surface) + H₂O(g), in eV", "methods_and_checks": ["r²SCAN+rVV10, on the lowest structures that a search on learned potentials and DFT's relaxations found. A mean or a change counts from the starting surface. RPBE, rev-vdW-DF2 and HSE06 are single points on the r²SCAN+rVV10 structures and lattice, and of those only rev-vdW-DF2 has dispersion. The cell keeps the untreated lattice, so a modified layer can be strained. Energies have no zero-point, thermal or spin–orbit terms, and none is a barrier. These values haven't been checked against measurements."], "members": [{"member": "F", "note": "Back bonds broken in the cell, besides those of the atoms that were exchanged: 3. Added atoms that lie beneath a neighbour: 6. New bonds among the surface's own atoms: 3 In–O.", "r²SCAN+rVV10": -1.71, "RPBE": -1.03, "rev-vdW-DF2": -1.34, "HSE06": -1.37}, {"member": "Cl", "note": "Back bonds broken in the cell, besides those of the atoms that were exchanged: 4. Added atoms that lie beneath a neighbour: 7. Atoms other than H, N, O, S and halogens that lie over 1.2 Å from the starting places that they best match: 3 In (up to 5.7 Å; 3 lifted by over 1.5 Å, and at most 5.5). New bonds among the surface's own atoms: 1 In–O.", "r²SCAN+rVV10": -1.67, "RPBE": -1.05, "rev-vdW-DF2": -1.49, "HSE06": -1.48}, {"member": "Br", "note": "Back bonds broken in the cell, besides those of the atoms that were exchanged: 4. Added atoms that lie beneath a neighbour: 6. Atoms other than H, N, O, S and halogens that lie over 1.2 Å from the starting places that they best match: 4 In (up to 6.3 Å; 4 lifted by over 1.5 Å, and at most 5.7).", "r²SCAN+rVV10": -1.86, "RPBE": -1.3, "rev-vdW-DF2": -1.71, "HSE06": -1.71}], "agreement": {"margin": 0.03, "all methods": {"on_each_member's_sign": {"agree": 3, "disagree": 0}, "on_each_pair's_order": {"agree": 2, "disagree": 1}}, "RPBE against r²SCAN+rVV10": {"on_each_member's_sign": {"agree": 3, "disagree": 0}, "on_each_pair's_order": {"agree": 2, "disagree": 0, "too_close_to_tell": 1}, "mean_difference": 0.62, "mean_absolute_difference_as_percent_of_the_mean_size": 35.5, "mean_absolute_difference_in_changes_between_members_as_percent_of_their_mean_size": 63.2}, "rev-vdW-DF2 against r²SCAN+rVV10": {"on_each_member's_sign": {"agree": 3, "disagree": 0}, "on_each_pair's_order": {"agree": 2, "disagree": 1}, "mean_difference": 0.233, "mean_absolute_difference_as_percent_of_the_mean_size": 13.4, "mean_absolute_difference_in_changes_between_members_as_percent_of_their_mean_size": 115.8}, "HSE06 against r²SCAN+rVV10": {"on_each_member's_sign": {"agree": 3, "disagree": 0}, "on_each_pair's_order": {"agree": 2, "disagree": 1}, "mean_difference": 0.227, "mean_absolute_difference_as_percent_of_the_mean_size": 13.0, "mean_absolute_difference_in_changes_between_members_as_percent_of_their_mean_size": 100.0}}}, {"quantity": "the rise of the vacuum level over the slab's inside, in eV", "methods_and_checks": ["r²SCAN+rVV10, on the lowest structures that a search on learned potentials and DFT's relaxations found. A mean or a change counts from the starting surface. RPBE, rev-vdW-DF2 and HSE06 are single points on the r²SCAN+rVV10 structures and lattice, and of those only rev-vdW-DF2 has dispersion. The cell keeps the untreated lattice, so a modified layer can be strained. Energies have no zero-point, thermal or spin–orbit terms, and none is a barrier. These values haven't been checked against measurements. A rebuilt layer's shift of levels depends on the structure that its search ended in, which all the methods share. In 76 such layers a second search moved it by a mean 22% (0.24 eV) in r²SCAN+rVV10, and by up to 2 eV, with a change of sign. It moved 78 plain overlayers' shifts by a mean 4%, and seven of those by 0.05 to 0.5 eV."], "members": [{"member": "F", "r²SCAN+rVV10": 0.81, "RPBE": 0.85, "rev-vdW-DF2": 0.83, "HSE06": 0.89}, {"member": "Cl", "r²SCAN+rVV10": 1.4, "RPBE": 1.41, "rev-vdW-DF2": 1.25, "HSE06": 1.5}, {"member": "Br", "r²SCAN+rVV10": 1.19, "RPBE": 1.17, "rev-vdW-DF2": 0.99, "HSE06": 1.28}], "agreement": {"margin": 0.03, "all methods": {"on_each_member's_sign": {"agree": 3, "disagree": 0}, "on_each_pair's_order": {"agree": 3, "disagree": 0}}, "RPBE against r²SCAN+rVV10": {"on_each_member's_sign": {"agree": 3, "disagree": 0}, "on_each_pair's_order": {"agree": 3, "disagree": 0}, "mean_difference": 0.01, "mean_absolute_difference_as_percent_of_the_mean_size": 2.1, "mean_absolute_difference_in_changes_between_members_as_percent_of_their_mean_size": 10.2}, "rev-vdW-DF2 against r²SCAN+rVV10": {"on_each_member's_sign": {"agree": 3, "disagree": 0}, "on_each_pair's_order": {"agree": 3, "disagree": 0}, "mean_difference": -0.11, "mean_absolute_difference_as_percent_of_the_mean_size": 10.9, "mean_absolute_difference_in_changes_between_members_as_percent_of_their_mean_size": 37.3}, "HSE06 against r²SCAN+rVV10": {"on_each_member's_sign": {"agree": 3, "disagree": 0}, "on_each_pair's_order": {"agree": 3, "disagree": 0}, "mean_difference": 0.09, "mean_absolute_difference_as_percent_of_the_mean_size": 7.9, "mean_absolute_difference_in_changes_between_members_as_percent_of_their_mean_size": 3.4}}}, {"quantity": "the energy to take off InX₃(g), in eV", "methods_and_checks": ["r²SCAN+rVV10. Each value is one local removal from the lowest structure that a search found, with ligands from within 5 Å. What stays behind was only relaxed, so a value is an upper bound, and can jump by several eV between members with the atom that was within reach and how well its hole heals. All the methods share those structures, so their agreement doesn't make such a jump a trend in etching. None has been checked against a measurement. RPBE, rev-vdW-DF2 and HSE06 are single points on the r²SCAN+rVV10 structures and lattice, and of those only rev-vdW-DF2 has dispersion. The cell keeps the untreated lattice, so a modified layer can be strained. Energies have no zero-point, thermal or spin–orbit terms, and none is a barrier."], "members": [{"member": "F", "note": "Bonds cut: 2 In–O and 4 In–F. It had 3 of its 3 ligands already.", "r²SCAN+rVV10": 5.81, "RPBE": 3.05, "rev-vdW-DF2": 4.73, "HSE06": 4.45}, {"member": "Cl", "note": "Bonds cut: 3 In–Cl. It had 3 of its 3 ligands already.", "r²SCAN+rVV10": 1.57, "RPBE": 0.25, "rev-vdW-DF2": 1.28, "HSE06": 0.77}, {"member": "Br", "note": "Bonds cut: 3 In–Br. It had 3 of its 3 ligands, but by the net change it left 1 of those behind, and took 1 from other atoms.", "r²SCAN+rVV10": 1.24, "RPBE": -0.12, "rev-vdW-DF2": 0.98, "HSE06": 0.42}], "agreement": {"margin": 0.03, "all methods": {"on_each_member's_sign": {"agree": 2, "disagree": 1}, "on_each_pair's_order": {"agree": 3, "disagree": 0}}, "RPBE against r²SCAN+rVV10": {"on_each_member's_sign": {"agree": 2, "disagree": 1}, "on_each_pair's_order": {"agree": 3, "disagree": 0}, "mean_difference": -1.81, "mean_absolute_difference_as_percent_of_the_mean_size": 63.1, "mean_absolute_difference_in_changes_between_members_as_percent_of_their_mean_size": 31.5}, "rev-vdW-DF2 against r²SCAN+rVV10": {"on_each_member's_sign": {"agree": 3, "disagree": 0}, "on_each_pair's_order": {"agree": 3, "disagree": 0}, "mean_difference": -0.543, "mean_absolute_difference_as_percent_of_the_mean_size": 18.9, "mean_absolute_difference_in_changes_between_members_as_percent_of_their_mean_size": 17.9}, "HSE06 against r²SCAN+rVV10": {"on_each_member's_sign": {"agree": 3, "disagree": 0}, "on_each_pair's_order": {"agree": 3, "disagree": 0}, "mean_difference": -0.993, "mean_absolute_difference_as_percent_of_the_mean_size": 34.6, "mean_absolute_difference_in_changes_between_members_as_percent_of_their_mean_size": 12.3}}}]}